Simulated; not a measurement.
{"series": "Adsorption of H2O on layered materials", "what_changes": "the material", "about": "These values are gathered from the members' own records, and the series may have further members that aren't given here. A pair of members is compared in the methods that have both. The methods disagree on it if two put it in opposite orders, each by more than any stated margin, and it's otherwise too close to tell if one is within that margin. Signs are counted likewise. A percentage is null where the mean size is within the margin. Agreement between methods doesn't show that they're right.", "quantities": [{"quantity": "adsorption energy, in eV", "methods_and_checks": ["Plane-wave PAW DFT, with one adsorbate in a periodic slab's cell. A learned potential proposed the poses, r²SCAN+rVV10 relaxed the best, and the other functionals took its lowest structure, which they relaxed again on metals and left as it was elsewhere, so another form may be lower in them. Each value is for the lowest structure found in which the adsorbate stays whole, counted from the clean slab and the free adsorbate, and is negative for binding. A member that reacted in every start, or in effect in its lowest structure, is missing. Reactions weren't searched for and no barrier was calculated, so a member with no remark on a lower product may be only metastable too. Members can also differ in their cell, as each one's coverage shows, and unlike surfaces in their slab's thickness and in how fully they're ended."], "members": [{"member": "a free sheet of graphene", "note": "0.8 per nm²; no bond to the surface", "r²SCAN+rVV10": -0.13, "rev-vdW-DF2": -0.11, "RPBE-D3": -0.13}, {"member": "graphite(0001)", "note": "0.8 per nm²; no bond to the surface", "r²SCAN+rVV10": -0.14, "rev-vdW-DF2": -0.12, "RPBE-D3": -0.13}, {"member": "a free monolayer of h-BN", "note": "0.7 per nm²; hydrogen-bonded; its class is unchecked against measurements", "r²SCAN+rVV10": -0.15, "rev-vdW-DF2": -0.13, "RPBE-D3": -0.14, "HSE06-D3": -0.13, "ωB97M-V": -0.14}, {"member": "a free monolayer of MoS₂", "note": "0.7 per nm²; no bond to the surface; its class is unchecked against measurements", "r²SCAN+rVV10": -0.14, "rev-vdW-DF2": -0.13, "RPBE-D3": -0.14, "HSE06-D3": -0.16, "ωB97M-V": -0.14}, {"member": "a free monolayer of MoSe₂", "note": "0.7 per nm²; no bond to the surface; its class is unchecked against measurements", "r²SCAN+rVV10": -0.15, "rev-vdW-DF2": -0.13, "RPBE-D3": -0.15, "HSE06-D3": -0.17, "ωB97M-V": -0.14}, {"member": "a free monolayer of WS₂", "note": "0.7 per nm²; no bond to the surface; its class is unchecked against measurements", "r²SCAN+rVV10": -0.14, "rev-vdW-DF2": -0.13, "RPBE-D3": -0.15, "HSE06-D3": -0.17, "ωB97M-V": -0.14}, {"member": "a free monolayer of WSe₂", "note": "0.7 per nm²; no bond to the surface; its class is unchecked against measurements", "r²SCAN+rVV10": -0.14, "rev-vdW-DF2": -0.12, "RPBE-D3": -0.15, "HSE06-D3": -0.17, "ωB97M-V": -0.14}], "agreement": {"margin": 0.05, "all methods": {"on_each_member's_sign": {"agree": 7, "disagree": 0}, "on_each_pair's_order": {"agree": 0, "disagree": 0, "too_close_to_tell": 21}}, "rev-vdW-DF2 against r²SCAN+rVV10": {"on_each_member's_sign": {"agree": 7, "disagree": 0}, "on_each_pair's_order": {"agree": 0, "disagree": 0, "too_close_to_tell": 21}, "mean_difference": 0.0171, "mean_absolute_difference_as_percent_of_the_mean_size": 12.1, "mean_absolute_difference_in_changes_between_members_as_percent_of_their_mean_size": null}, "RPBE-D3 against r²SCAN+rVV10": {"on_each_member's_sign": {"agree": 7, "disagree": 0}, "on_each_pair's_order": {"agree": 0, "disagree": 0, "too_close_to_tell": 21}, "mean_difference": 0.0, "mean_absolute_difference_as_percent_of_the_mean_size": 4.0, "mean_absolute_difference_in_changes_between_members_as_percent_of_their_mean_size": null}, "HSE06-D3 against r²SCAN+rVV10": {"on_each_member's_sign": {"agree": 5, "disagree": 0}, "on_each_pair's_order": {"agree": 0, "disagree": 0, "too_close_to_tell": 10}, "mean_difference": -0.016, "mean_absolute_difference_as_percent_of_the_mean_size": 16.7, "mean_absolute_difference_in_changes_between_members_as_percent_of_their_mean_size": null}, "ωB97M-V against r²SCAN+rVV10": {"on_each_member's_sign": {"agree": 5, "disagree": 0}, "on_each_pair's_order": {"agree": 0, "disagree": 0, "too_close_to_tell": 10}, "mean_difference": 0.004, "mean_absolute_difference_as_percent_of_the_mean_size": 2.8, "mean_absolute_difference_in_changes_between_members_as_percent_of_their_mean_size": null}}}]}